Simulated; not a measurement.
{"formula": "CaP2", "space_group": "P2_1/c", "property": "elastic stiffness", "method": {"name": "r²SCAN, from the stresses under strains of about 1% with the atoms relaxed, at 0 K", "program": "dft", "known_error": "In our tests of r²SCAN on semiconductors and insulators without moments, the bulk modulus was typically 6% from the measured one (167 crystals), and the shear modulus 4%, mostly too high (57)."}, "notes": ["The constants are the independent ones, in Voigt's notation, with x along a and y in the plane of a and b.", "The first three moduli are a polycrystal's, as Hill's means of Reuss's and Voigt's bounds, and they give the sound speeds and the Debye temperature. The hydrostatic bulk modulus is a single crystal's, in the limit of zero pressure. The minimum conductivity is Cahill's estimate of what vibrations alone would carry in the same solid fully disordered, at high temperature, and isn't the crystal's.", "An elastically stable crystal can still have unstable vibrations."], "caution": "The crystal's structure or ground state is in some doubt; see the notes after the results.", "structure": {"cell": {"a": 5.895, "b": 11.537, "c": 7.35, "beta": 127.43}, "sites": [["Ca", "2a", 0, 0, 0], ["Ca", "4e", 0.3135, 0.1687, 0.6988], ["P", "4e", 0.1413, 0.6832, 0.3182], ["P", "4e", 0.2575, 0.6336, 0.9072], ["P", "4e", 0.4306, 0.5973, 0.2666]], "relaxed_in": "r²SCAN", "starting_structure": "a guess, made by putting other elements into another crystal's structure, and relaxing or resizing it with learned potentials"}, "values": {"bulk_modulus_GPa": 35.9, "shear_modulus_GPa": 27.0, "young_modulus_GPa": 64.8, "poisson_ratio": 0.2, "elastically_stable": true, "elastic_constants_GPa": {"C11": 77.9, "C12": 19.5, "C13": 21.8, "C22": 74.9, "C23": 18.7, "C33": 74.3, "C44": 29.9, "C55": 22.3, "C66": 32.1, "C15": 13.4, "C25": 7.3, "C35": 11.6, "C46": -6.0}, "density_g_per_cm3": 2.56, "hydrostatic_bulk_modulus_GPa": 33.3, "bulk_modulus_bounds_GPa": [33.3, 38.6], "shear_modulus_bounds_GPa": [26.0, 28.0], "universal_anisotropy_index": 0.54, "bulk_over_shear_modulus": 1.33, "young_moduli_along_x_y_z_GPa": [64.6, 67.1, 63.1], "linear_compressibilities_along_x_y_z_per_TPa": [10.0, 9.56, 10.4], "longitudinal_sound_speed_km_per_s": 5.3, "transverse_sound_speed_km_per_s": 3.25, "mean_sound_speed_km_per_s": 3.58, "debye_temperature_K": 381, "minimum_lattice_thermal_conductivity_W_per_m_K": 0.83}, "ground_state": {"method": "r²SCAN", "program": "dft", "energy_above_hull_meV_per_atom": 45, "magnetic_order": "none"}, "notes_on_the_results": {"notes": ["The remaining notes are on the crystal's structure and ground state.", "Learned potentials relaxed some other structures of this formula and put them higher, and DFT didn't calculate them, so one may still be lower.", "At its size, the gap in r²SCAN is typically 20 to 40% too narrow, by our tests, and can be under half the real one."]}, "run_times": {"this_property": ["r²SCAN relaxation in a fixed cell for the elastic constants, 9 runs (18 atoms, 48 k-points): from 15 s (5 steps) to 28 s (6 steps) on 16 vCPUs (AMD EPYC), summing to 3.1 min."]}}